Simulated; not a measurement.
{"formula": "CaLaO(BO3)", "space_group": "Pnma", "property": "Bader charges", "method": {"name": "r²SCAN, with Bader's analysis of the density", "program": "our DFT code", "known_error": "In our tests on over 100 crystals, our DFT code's and VASP's mean charges of an element differed by 0.01 e in the median, and by about 0.3 e at most, in perchlorates, where our DFT code's match a calculation with all the electrons."}, "notes": ["Sites are numbered by element in the order of the structure's list, and are given only where an element's atoms differ by 0.05 e or more.", "A Bader charge is not an oxidation state: in a salt it's usually smaller, and in an alloy it also counts how the atoms share the space.", "Our own script averages the atoms' charges, and gives any maximum of the density on a bond between two like atoms of a non-metal or metalloid to those atoms.", "The remaining notes are on the crystal's structure and ground state.", "The gap in r²SCAN is typically 20 to 30% too narrow, by our tests."], "values": {"mean_charges_e": {"Ca": 1.63, "La": 2.14, "B": 2.39, "O": -1.54}, "charges_of_unlike_sites_e": {"O1": -1.6, "O2": -1.6, "O3": -1.6, "O4": -1.37}, "mean_basin_volumes_Å3": {"Ca": 12.8, "La": 18.5, "B": 1.8, "O": 16.9}}, "structure": {"cell": {"a": 10.615, "b": 3.788, "c": 10.026}, "sites": [["Ca", "4c", 0.0764, 0.25, 0.1904], ["La", "4c", 0.1293, 0.25, 0.5802], ["B", "4c", 0.1875, 0.25, 0.872], ["O", "4c", 0.0621, 0.25, 0.8327], ["O", "4c", 0.2179, 0.25, 0.0065], ["O", "4c", 0.2813, 0.25, 0.7746], ["O", "4c", 0.4938, 0.25, 0.1072]], "relaxed_in": "r²SCAN", "starting_structure": "a guess, made by putting other elements into another crystal's structure, and relaxing or resizing it with learned potentials"}, "ground_state": {"method": "r²SCAN", "program": "our DFT code", "energy_above_hull_meV_per_atom": 29, "magnetic_order": "none"}, "run_times": {"this_property": ["Our DFT code, r²SCAN single point with Bader charges (28 atoms, 96 k-points): 22 s on 16 vCPUs (AMD EPYC)."]}}